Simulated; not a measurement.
{"material": "P4₂/mnm MgF₂(101) on Pmc2₁ InGaN₂(110) [wurtzite (10-10)]", "family": "junctions of semiconductors and insulators", "design": {"substrate": "InGaN2", "film": "MgF2", "fit": 1}, "method": "One abrupt interface between two stoichiometric slabs in vacuum, at 0 K, with the film strained to the substrate. Indices are on the axes of each space group's standard setting. Each crystal was relaxed beforehand in r²SCAN+rVV10 in VASP. The learned potential PET-MAD ranked its faces and endings, and with D3 chose the arrangement, and but for magnetic metals and some other magnets set the film's thinning and inner displacements and each slab's far face, which DFT holds as they are. r²SCAN+rVV10 in our DFT code (PAW, 480 eV, dipole correction) relaxed up to 6 Å on each side of the interface, and the same atoms of each slab alone, for up to three pairs of endings. The values are those of the pair with the highest work of separation less the cost of its two cuts, which is the potential's less what the bare slabs gain in DFT. Band edges are those of the unstrained bulk crystals in HSE06, plus any spin–orbit shift from r²SCAN in VASP, lined up by the atoms' potentials in each slab's middle, and followed to the interface along any field there.", "check_against_measurements": {"summary": "The valence offsets were compared with published measurements on 103 pairs, whatever face was measured, and the conduction offsets on 40, many of them derived from measured gaps. They were 0.91 and 0.93 eV off (root mean square). Half of the valence offsets were within 0.38 eV, but 19 missed by over 1 eV, and the worst by 3.9 eV. Sorted afterwards, those with a face that is said to be made neutral by a partly filled plane, or with a warning of a field, did no better than predicting no change, and those with a gap of over 6 eV were about 1.2 eV off. The work and the dipole are unchecked. About a fifth of the library was added after this comparison: most of its magnets, ordered alloys and semimetals, every crystal of over 24 atoms, and those with Pr, Nd or a noble gas.", "properties": {"valence offset": {"bar": "missed, with a mean error in a change of 0.92 eV, against a bar of 0.35 and 1.76 for predicting no change", "least_change_taken_as_resolved": "0.95 eV"}, "conduction offset": {"bar": "missed, with a mean error in a change of 0.70 eV, against a bar of 0.35 and 1.42 for predicting no change", "least_change_taken_as_resolved": "0.95 eV"}}}, "warnings": ["InGaN₂ is a small ordered cell, which stands for a crystal whose mixed atoms are usually disordered. Its gap and band edges may differ from a random one's by a few tenths of an eV.", "Nothing tests how far the two crystals would react in time, or whether this interface could be grown. Other faces, endings or oxygen contents can give very different values."], "substrate": {"formula": "InGaN2", "space_group": "Pmc2_1", "lattice_lengths_A": [3.341, 5.848, 5.45], "face": "(110)", "cells_in_the_ending": 1, "outer_planes_before_relaxing": "InGaN₂, InGaN₂ at 1.0 Å, InGaN₂ at 3.0 Å", "on_the_relaxed_bare_face": "each element's outermost atom lies at a depth of 0.0 Å for N, 0.1 Å for In and 0.4 Å for Ga", "hse06_gap_eV": 1.59, "r2scan_rvv10_gap_without_spin_orbit_coupling_eV": 0.82, "spin_orbit_coupling_included": true, "bare_ionisation_energy_eV": 5.95, "bare_electron_affinity_eV": 4.36}, "film": {"formula": "MgF2", "space_group": "P4_2/mnm", "lattice_lengths_A": [4.586, 4.586, 3.027], "face": "(101)", "cells_in_the_ending": 1, "outer_planes_before_relaxing": "F₂, Mg₂ at 0.8 Å, F₂ at 1.5 Å, F₂ at 2.5 Å", "on_the_relaxed_bare_face": "each element's outermost atom lies at a depth of 0.0 Å for F and 0.8 Å for Mg", "note": "The lattice lengths are the unstrained crystal's, and the bare levels the strained film's.", "hse06_gap_eV": 9.63, "r2scan_rvv10_gap_without_spin_orbit_coupling_eV": 8.14, "spin_orbit_coupling_included": false, "bare_ionisation_energy_eV": 10.73, "bare_electron_affinity_eV": 1.1}, "fit": "3 cells of MgF₂(101) on 2 of InGaN₂(110), with [10-1] along [001], in 73.4 Å² and 272 atoms; the film is strained by −0.8% and −2.1% in the plane and +1.3% along its normal", "values": {"valence_offset_eV": -4.61, "conduction_offset_eV": 3.43, "work_of_separation_J_per_m2": 0.66, "shortest_distance_across_A": 2.04, "interface_dipole_eV": 0.17, "alignment": "straddling (type I), with the lower conduction edge in InGaN₂ and the higher valence edge in InGaN₂"}, "standard_errors": {}, "definitions": {"valence_offset_eV": "The film's valence edge less the substrate's.", "conduction_offset_eV": "The film's conduction edge less the substrate's.", "work_of_separation_J_per_m2": "The energy to part the interface into two relaxed slabs, with the film still strained.", "shortest_distance_across_A": "The shortest distance between an atom of the substrate and one of the film.", "interface_dipole_eV": "How far joining raises the film's levels against the substrate's, from where a common vacuum level puts them."}, "search": ["the learned potential PET-MAD, with D3's dispersion, relaxed 32 placings, and has a work of separation of 0.66 J/m² for this one", "InGaN₂ ends, before relaxing and in one cell of its face, in InGaN₂, InGaN₂ at 1.0 Å, InGaN₂ at 3.0 Å", "MgF₂ ends, before relaxing and in one cell of its face, in F₂, Mg₂ at 0.8 Å, F₂ at 1.5 Å, F₂ at 2.5 Å", "InGaN₂'s indices are on its ordered cell's axes, and its (110) is the (10-10) face of its parent wurtzite"], "other_endings": [], "bonding": "shortest distance across 2.04 Å (F–Ga, the film's atom first); contacts within 1.17 times their covalent radii and 0.7 Å of both atoms' shortest: F–Ga 1.4 per nm² at 2.04 Å, Mg–N 4.1 per nm² at 2.23–2.45 Å, F–In 2.7 per nm² at 2.23–2.28 Å", "structure": {"cell_A": [[5.45, 0.0, 0.0], [0.0, 13.471, 0.0], [0.0, 0.0, 56.0]], "symbols": "N In Ga N N Ga In N N In Ga N N Ga In N N In Ga N N Ga In N N In Ga N N Ga In N N In Ga N N Ga In N N In Ga N N Ga In N N In Ga N N Ga In N N In Ga N N Ga In N N In Ga N N Ga In N N In Ga N N Ga In N N In Ga N N Ga In N N In Ga N N Ga In N N In Ga N N Ga In N N In Ga N N Ga In N N In Ga N N Ga In N N In Ga N N Ga In N F F Mg Mg F F F F Mg Mg F F F F Mg Mg F F F F Mg Mg F F F F Mg Mg F F F F Mg Mg F F F F Mg Mg F F F F Mg Mg F F F F Mg Mg F F F F Mg Mg F F F F Mg Mg F F F F Mg Mg F F F F Mg Mg F F F F Mg Mg F F F F Mg Mg F F F F Mg Mg F F F F Mg Mg F F F F Mg Mg F F F F Mg Mg F F F F Mg Mg F F F F Mg Mg F F F F Mg Mg F F F F Mg Mg F F F F Mg Mg F F", "substrate_atoms": 128, "positions_from_the_learned_potential_A": [[4.9, 2.8, 6.78], [2.86, 2.74, 6.87], [2.87, 6.05, 7.1], [4.65, 5.94, 6.76], [1.91, 4.49, 7.58], [5.41, 4.43, 7.61], [5.43, 0.95, 7.61], [2.13, 0.94, 7.76], [4.9, 4.47, 9.59], [2.73, 4.39, 9.64], [2.75, 0.98, 9.69], [4.67, 0.87, 9.67], [1.94, 6.16, 10.51], [5.44, 6.08, 10.57], [5.43, 2.64, 10.58], [2.16, 2.58, 10.64], [4.9, 6.12, 12.47], [2.73, 6.06, 12.5], [2.73, 2.63, 12.54], [4.68, 2.55, 12.59], [1.95, 1.09, 13.42], [0.01, 1.0, 13.47], [0.0, 4.31, 13.5], [2.17, 4.25, 13.54], [4.9, 1.04, 15.37], [2.73, 0.98, 15.4], [2.73, 4.29, 15.44], [4.68, 4.2, 15.49], [1.95, 2.75, 16.32], [0.01, 2.66, 16.37], [0.0, 5.96, 16.41], [2.17, 5.91, 16.44], [4.9, 2.7, 18.27], [2.73, 2.64, 18.3], [2.73, 5.95, 18.34], [4.68, 5.86, 18.39], [1.95, 4.4, 19.22], [0.01, 4.32, 19.27], [0.0, 0.88, 19.31], [2.17, 0.83, 19.34], [4.9, 4.36, 21.17], [2.73, 4.3, 21.2], [2.73, 0.87, 21.24], [4.68, 0.78, 21.29], [1.95, 6.06, 22.12], [0.01, 5.97, 22.17], [0.0, 2.54, 22.21], [2.17, 2.49, 22.24], [4.87, 6.05, 24.06], [2.69, 5.97, 24.13], [2.72, 2.47, 24.13], [4.67, 2.42, 24.17], [1.96, 0.99, 25.14], [0.02, 0.88, 25.01], [5.45, 4.22, 24.99], [2.15, 4.08, 25.01], [4.85, 0.97, 26.91], [2.71, 0.96, 27.25], [2.66, 4.17, 26.92], [4.59, 4.08, 27.01], [1.89, 2.81, 28.08], [0.14, 2.59, 27.53], [0.04, 5.83, 27.77], [2.03, 5.82, 27.43], [4.9, 9.53, 6.78], [2.86, 9.47, 6.87], [2.87, 12.79, 7.1], [4.65, 12.67, 6.76], [1.91, 11.23, 7.58], [5.41, 11.16, 7.61], [5.43, 7.68, 7.61], [2.13, 7.67, 7.76], [4.9, 11.2, 9.59], [2.73, 11.12, 9.64], [2.75, 7.71, 9.69], [4.67, 7.61, 9.67], [1.94, 12.89, 10.51], [5.44, 12.81, 10.57], [5.43, 9.37, 10.58], [2.16, 9.32, 10.64], [4.9, 12.86, 12.47], [2.73, 12.8, 12.5], [2.73, 9.37, 12.54], [4.68, 9.28, 12.59], [1.95, 7.82, 13.42], [0.01, 7.74, 13.47], [0.0, 11.04, 13.5], [2.17, 10.98, 13.54], [4.9, 7.78, 15.37], [2.73, 7.72, 15.4], [2.73, 11.02, 15.44], [4.68, 10.94, 15.49], [1.95, 9.48, 16.32], [0.01, 9.4, 16.37], [0.0, 12.7, 16.41], [2.17, 12.64, 16.44], [4.9, 9.43, 18.27], [2.73, 9.38, 18.3], [2.73, 12.68, 18.34], [4.68, 12.6, 18.39], [1.95, 11.14, 19.22], [0.01, 11.05, 19.27], [0.0, 7.62, 19.31], [2.17, 7.56, 19.34], [4.9, 11.09, 21.17], [2.73, 11.04, 21.2], [2.73, 7.6, 21.24], [4.68, 7.52, 21.29], [1.95, 12.8, 22.12], [0.01, 12.71, 22.17], [0.0, 9.28, 22.21], [2.17, 9.22, 22.24], [4.89, 12.74, 24.07], [2.7, 12.7, 24.16], [2.72, 9.31, 24.14], [4.67, 9.22, 24.2], [1.93, 7.78, 24.95], [0.01, 7.65, 25.03], [0.0, 10.96, 25.13], [2.18, 10.88, 25.22], [4.86, 7.72, 26.96], [2.71, 7.68, 26.96], [2.71, 10.9, 27.22], [4.68, 10.88, 27.21], [1.98, 9.3, 28.03], [0.13, 9.3, 27.75], [0.11, 12.69, 27.88], [2.18, 12.52, 28.1], [4.26, 3.26, 49.24], [1.54, 2.74, 49.24], [5.45, 2.0, 48.43], [2.72, 3.99, 48.43], [1.1, 4.99, 47.74], [3.83, 5.5, 47.74], [2.62, 3.24, 46.63], [5.35, 2.76, 46.63], [3.76, 1.86, 45.9], [1.04, 4.14, 45.9], [4.91, 5.01, 45.11], [2.18, 5.49, 45.11], [0.98, 3.23, 44.11], [3.7, 2.77, 44.11], [2.13, 1.88, 43.33], [4.85, 4.12, 43.33], [3.27, 5.01, 42.54], [0.55, 5.48, 42.55], [4.78, 3.23, 41.56], [2.05, 2.77, 41.56], [0.47, 1.88, 40.77], [3.2, 4.12, 40.77], [1.62, 5.01, 39.99], [4.35, 5.48, 39.99], [3.12, 3.23, 39.0], [0.4, 2.77, 39.0], [4.27, 1.88, 38.21], [1.55, 4.12, 38.21], [5.42, 5.01, 37.43], [2.7, 5.48, 37.43], [1.47, 3.23, 36.44], [4.19, 2.77, 36.44], [2.62, 1.88, 35.65], [5.34, 4.12, 35.65], [3.74, 4.98, 34.87], [1.04, 5.5, 34.85], [5.32, 3.28, 33.83], [2.6, 2.73, 33.85], [1.03, 1.91, 33.06], [3.67, 4.11, 33.06], [2.11, 4.98, 32.22], [4.83, 5.53, 32.43], [3.65, 3.22, 31.22], [0.9, 2.72, 31.17], [4.74, 1.71, 30.71], [2.08, 4.03, 30.2], [0.42, 5.1, 29.83], [3.33, 5.47, 29.8], [4.26, 7.75, 49.24], [1.54, 7.23, 49.24], [5.45, 6.49, 48.43], [2.72, 8.49, 48.43], [1.1, 9.48, 47.74], [3.83, 9.99, 47.74], [2.62, 7.73, 46.63], [5.35, 7.25, 46.63], [3.76, 6.35, 45.9], [1.04, 8.63, 45.9], [4.91, 9.5, 45.11], [2.18, 9.98, 45.11], [0.98, 7.72, 44.11], [3.7, 7.26, 44.11], [2.13, 6.37, 43.33], [4.85, 8.61, 43.33], [3.27, 9.5, 42.54], [0.55, 9.97, 42.55], [4.78, 7.72, 41.56], [2.05, 7.26, 41.56], [0.47, 6.37, 40.77], [3.2, 8.61, 40.77], [1.62, 9.5, 39.99], [4.35, 9.97, 39.99], [3.12, 7.72, 39.0], [0.4, 7.26, 39.0], [4.27, 6.37, 38.21], [1.55, 8.61, 38.21], [5.42, 9.5, 37.43], [2.7, 9.97, 37.43], [1.47, 7.72, 36.44], [4.19, 7.26, 36.44], [2.62, 6.37, 35.65], [5.34, 8.61, 35.65], [3.74, 9.47, 34.88], [1.03, 9.99, 34.89], [5.29, 7.75, 33.83], [2.59, 7.22, 33.85], [1.03, 6.38, 33.05], [3.65, 8.62, 33.09], [2.04, 9.46, 32.33], [4.81, 10.02, 32.47], [3.58, 7.89, 31.15], [0.88, 7.33, 31.19], [4.66, 6.36, 30.76], [1.97, 8.89, 30.31], [0.03, 9.41, 29.8], [3.01, 10.49, 30.1], [4.26, 12.24, 49.24], [1.54, 11.72, 49.24], [5.45, 10.98, 48.43], [2.72, 12.98, 48.43], [1.1, 0.5, 47.74], [3.83, 1.01, 47.74], [2.62, 12.22, 46.63], [5.35, 11.74, 46.63], [3.76, 10.84, 45.9], [1.04, 13.12, 45.9], [4.91, 0.52, 45.11], [2.18, 1.0, 45.11], [0.98, 12.21, 44.11], [3.7, 11.75, 44.11], [2.13, 10.86, 43.33], [4.85, 13.1, 43.33], [3.27, 0.52, 42.54], [0.55, 0.99, 42.55], [4.78, 12.21, 41.56], [2.05, 11.75, 41.56], [0.47, 10.86, 40.77], [3.2, 13.1, 40.77], [1.62, 0.52, 39.99], [4.35, 0.99, 39.99], [3.12, 12.21, 39.0], [0.4, 11.75, 39.0], [4.27, 10.86, 38.21], [1.55, 13.1, 38.21], [5.42, 0.52, 37.43], [2.7, 0.99, 37.43], [1.47, 12.21, 36.44], [4.19, 11.75, 36.44], [2.62, 10.86, 35.65], [5.34, 13.1, 35.65], [3.74, 0.5, 34.91], [1.05, 1.0, 34.85], [5.28, 12.25, 33.86], [2.58, 11.73, 33.86], [0.99, 10.88, 33.12], [3.65, 13.16, 33.14], [2.09, 0.49, 32.23], [4.83, 1.07, 32.48], [3.82, 12.46, 31.31], [0.94, 11.66, 31.23], [4.68, 10.85, 30.79], [2.17, 12.97, 30.29], [0.41, 0.38, 29.82], [3.31, 1.0, 29.71]], "relaxed_positions_A": [[4.9, 2.8, 6.78], [2.86, 2.74, 6.87], [2.87, 6.05, 7.1], [4.65, 5.94, 6.76], [1.91, 4.49, 7.58], [5.41, 4.43, 7.61], [5.43, 0.95, 7.61], [2.13, 0.94, 7.76], [4.9, 4.47, 9.59], [2.73, 4.39, 9.64], [2.75, 0.98, 9.69], [4.67, 0.87, 9.67], [1.94, 6.16, 10.51], [5.44, 6.08, 10.57], [5.43, 2.64, 10.58], [2.16, 2.58, 10.64], [4.9, 6.12, 12.47], [2.73, 6.06, 12.5], [2.73, 2.63, 12.54], [4.68, 2.55, 12.59], [1.95, 1.09, 13.42], [0.01, 1.0, 13.47], [0.0, 4.31, 13.5], [2.17, 4.25, 13.54], [4.9, 1.04, 15.37], [2.73, 0.98, 15.4], [2.73, 4.29, 15.44], [4.68, 4.2, 15.49], [1.95, 2.75, 16.32], [0.01, 2.66, 16.37], [0.0, 5.96, 16.41], [2.17, 5.91, 16.44], [4.9, 2.7, 18.27], [2.73, 2.64, 18.3], [2.73, 5.95, 18.34], [4.68, 5.86, 18.39], [1.95, 4.4, 19.22], [0.01, 4.32, 19.27], [0.0, 0.88, 19.31], [2.17, 0.83, 19.34], [4.9, 4.36, 21.17], [2.73, 4.3, 21.2], [2.73, 0.87, 21.24], [4.68, 0.78, 21.29], [1.95, 6.06, 22.12], [0.01, 5.97, 22.17], [0.0, 2.54, 22.21], [2.17, 2.49, 22.24], [4.86, 6.05, 24.06], [2.69, 5.97, 24.13], [2.72, 2.47, 24.13], [4.67, 2.42, 24.17], [1.96, 0.99, 25.14], [0.02, 0.88, 25.01], [5.45, 4.22, 24.99], [2.15, 4.07, 25.0], [4.85, 0.96, 26.91], [2.72, 0.96, 27.26], [2.67, 4.17, 26.92], [4.6, 4.08, 27.01], [1.9, 2.81, 28.07], [0.15, 2.59, 27.53], [0.04, 5.83, 27.76], [2.04, 5.82, 27.44], [4.9, 9.53, 6.78], [2.86, 9.47, 6.87], [2.87, 12.79, 7.1], [4.65, 12.67, 6.76], [1.91, 11.23, 7.58], [5.41, 11.16, 7.61], [5.43, 7.68, 7.61], [2.13, 7.67, 7.76], [4.9, 11.2, 9.59], [2.73, 11.12, 9.64], [2.75, 7.71, 9.69], [4.67, 7.61, 9.67], [1.94, 12.89, 10.51], [5.44, 12.81, 10.57], [5.43, 9.37, 10.58], [2.16, 9.32, 10.64], [4.9, 12.86, 12.47], [2.73, 12.8, 12.5], [2.73, 9.37, 12.54], [4.68, 9.28, 12.59], [1.95, 7.82, 13.42], [0.01, 7.74, 13.47], [0.0, 11.04, 13.5], [2.17, 10.98, 13.54], [4.9, 7.78, 15.37], [2.73, 7.72, 15.4], [2.73, 11.02, 15.44], [4.68, 10.94, 15.49], [1.95, 9.48, 16.32], [0.01, 9.4, 16.37], [0.0, 12.7, 16.41], [2.17, 12.64, 16.44], [4.9, 9.43, 18.27], [2.73, 9.38, 18.3], [2.73, 12.68, 18.34], [4.68, 12.6, 18.39], [1.95, 11.14, 19.22], [0.01, 11.05, 19.27], [0.0, 7.62, 19.31], [2.17, 7.56, 19.34], [4.9, 11.09, 21.17], [2.73, 11.04, 21.2], [2.73, 7.6, 21.24], [4.68, 7.52, 21.29], [1.95, 12.8, 22.12], [0.01, 12.71, 22.17], [0.0, 9.28, 22.21], [2.17, 9.22, 22.24], [4.89, 12.74, 24.07], [2.7, 12.7, 24.17], [2.72, 9.31, 24.14], [4.67, 9.22, 24.21], [1.93, 7.78, 24.95], [0.02, 7.66, 25.03], [0.01, 10.95, 25.14], [2.18, 10.88, 25.22], [4.86, 7.71, 26.96], [2.72, 7.68, 26.96], [2.72, 10.89, 27.22], [4.68, 10.88, 27.22], [1.98, 9.3, 28.04], [0.14, 9.29, 27.76], [0.11, 12.7, 27.88], [2.18, 12.52, 28.09], [4.27, 3.26, 49.25], [1.54, 2.75, 49.25], [5.45, 2.01, 48.45], [2.73, 4.0, 48.45], [1.11, 4.99, 47.76], [3.83, 5.5, 47.76], [2.62, 3.24, 46.64], [5.35, 2.76, 46.64], [3.77, 1.86, 45.91], [1.04, 4.15, 45.91], [4.91, 5.01, 45.12], [2.19, 5.49, 45.13], [0.99, 3.24, 44.13], [3.71, 2.77, 44.13], [2.13, 1.88, 43.34], [4.86, 4.13, 43.34], [3.28, 5.02, 42.56], [0.56, 5.48, 42.56], [4.78, 3.24, 41.57], [2.05, 2.77, 41.57], [0.48, 1.88, 40.78], [3.2, 4.13, 40.78], [1.63, 5.02, 40.0], [4.35, 5.48, 40.0], [3.13, 3.24, 39.01], [0.4, 2.77, 39.01], [4.28, 1.88, 38.23], [1.55, 4.13, 38.23], [5.42, 5.02, 37.44], [2.7, 5.48, 37.44], [1.48, 3.24, 36.45], [4.2, 2.77, 36.45], [2.62, 1.88, 35.67], [5.35, 4.13, 35.67], [3.74, 4.98, 34.88], [1.04, 5.5, 34.87], [5.32, 3.28, 33.85], [2.61, 2.73, 33.86], [1.04, 1.91, 33.07], [3.68, 4.11, 33.06], [2.11, 4.98, 32.23], [4.83, 5.54, 32.45], [3.65, 3.22, 31.23], [0.91, 2.72, 31.18], [4.74, 1.7, 30.72], [2.08, 4.02, 30.19], [0.44, 5.1, 29.83], [3.35, 5.45, 29.8], [4.27, 7.76, 49.25], [1.54, 7.24, 49.25], [5.45, 6.5, 48.45], [2.73, 8.49, 48.45], [1.11, 9.48, 47.76], [3.83, 9.99, 47.76], [2.62, 7.73, 46.64], [5.35, 7.25, 46.64], [3.77, 6.35, 45.91], [1.04, 8.64, 45.91], [4.91, 9.5, 45.12], [2.19, 9.98, 45.13], [0.99, 7.73, 44.13], [3.71, 7.26, 44.13], [2.13, 6.37, 43.34], [4.86, 8.62, 43.34], [3.28, 9.51, 42.56], [0.56, 9.97, 42.56], [4.78, 7.73, 41.57], [2.05, 7.26, 41.57], [0.48, 6.37, 40.78], [3.2, 8.62, 40.78], [1.63, 9.51, 40.0], [4.35, 9.97, 40.0], [3.13, 7.73, 39.01], [0.4, 7.26, 39.01], [4.28, 6.37, 38.23], [1.55, 8.62, 38.23], [5.42, 9.51, 37.44], [2.7, 9.97, 37.44], [1.48, 7.73, 36.45], [4.2, 7.26, 36.45], [2.62, 6.37, 35.67], [5.35, 8.62, 35.67], [3.74, 9.47, 34.89], [1.03, 10.0, 34.9], [5.3, 7.76, 33.84], [2.59, 7.22, 33.86], [1.04, 6.38, 33.05], [3.65, 8.61, 33.09], [2.04, 9.46, 32.33], [4.81, 10.02, 32.47], [3.57, 7.88, 31.16], [0.88, 7.33, 31.2], [4.67, 6.35, 30.76], [1.97, 8.89, 30.32], [0.01, 9.39, 29.8], [3.0, 10.5, 30.12], [4.27, 12.25, 49.25], [1.54, 11.73, 49.25], [5.45, 10.99, 48.45], [2.73, 12.98, 48.45], [1.11, 0.5, 47.76], [3.83, 1.01, 47.76], [2.62, 12.22, 46.64], [5.35, 11.74, 46.64], [3.77, 10.84, 45.91], [1.04, 13.13, 45.91], [4.91, 0.52, 45.12], [2.19, 1.0, 45.13], [0.99, 12.22, 44.13], [3.71, 11.75, 44.13], [2.13, 10.86, 43.34], [4.86, 13.11, 43.34], [3.28, 0.53, 42.56], [0.56, 0.99, 42.56], [4.78, 12.22, 41.57], [2.05, 11.75, 41.57], [0.48, 10.86, 40.78], [3.2, 13.11, 40.78], [1.63, 0.53, 40.0], [4.35, 0.99, 40.0], [3.13, 12.22, 39.01], [0.4, 11.75, 39.01], [4.28, 10.86, 38.23], [1.55, 13.11, 38.23], [5.42, 0.53, 37.44], [2.7, 0.99, 37.44], [1.48, 12.22, 36.45], [4.2, 11.75, 36.45], [2.62, 10.86, 35.67], [5.35, 13.11, 35.67], [3.75, 0.5, 34.93], [1.05, 1.0, 34.86], [5.28, 12.25, 33.87], [2.57, 11.74, 33.87], [0.99, 10.88, 33.13], [3.65, 13.16, 33.15], [2.09, 0.49, 32.24], [4.83, 1.07, 32.5], [3.83, 12.46, 31.32], [0.94, 11.65, 31.23], [4.68, 10.84, 30.78], [2.18, 12.95, 30.28], [0.41, 0.37, 29.83], [3.31, 1.0, 29.72]], "largest_force_eV_per_A": 0.069}, "run_times": ["structure search with the learned potential PET-MAD and D3 (272 atoms): 513 s on 16 vCPUs (AMD EPYC).", "r²SCAN+rVV10 potentials and edges of a bulk crystal in our DFT code, 2 runs (6 to 8 atoms): 3 to 4 s each on 16 vCPUs (AMD EPYC).", "HSE06 band edges of a bulk crystal in our DFT code, 2 runs (6 to 8 atoms): 5 to 22 s each on 16 vCPUs (AMD EPYC, Intel Xeon).", "r²SCAN+rVV10 relaxation of a slab in our DFT code, 3 runs (128 to 272 atoms): 199 to 1,241 s each on 16 vCPUs (AMD EPYC, Intel Xeon).", "r²SCAN+rVV10 single point of a slab in our DFT code, 3 runs (128 to 272 atoms): 81 to 332 s each on 16 vCPUs (AMD EPYC, Intel Xeon)."]}